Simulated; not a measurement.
{"property": "how strain changes a point defect's energies", "host": "silicon", "formula": "Si", "defect": "Ga on a site of Si paired with a vacancy of Si", "symbol": "Ga_Si–v_Si", "method": "Plane-wave PAW DFT in our DFT code, in a supercell of 256 sites with one k-point away from Γ, Gaussian smearing of 0.01 eV and no symmetry, at 0 K and without vibrations, dispersion or spin–orbit coupling. Each charge starts from its own lowest site, structure and spin, which a search of many sites, rebonded shapes and random moves had found in r²SCAN and HSE06, without strain and with an older build. Other low shapes or spins were tried again here, and any that came lower was taken. HSE06 relaxed the atoms to 0.005 eV/Å without strain, and to 0.01 at each strain of the series. DD-r²SCAN and r²SCAN each moved the atoms again, without strain. Each method has its own lattice and elastic constants, and its cutoff's middle is 390 eV in HSE06, 450 eV in DD-r²SCAN and 450 eV in r²SCAN. DD-r²SCAN is a dielectric-dependent global hybrid on r²SCAN, whose 8.5% of exact exchange is the inverse of r²SCAN's optical permittivity. G₀W₀ gives only the slope of the host's gap, on r²SCAN's orbitals and lattice and among 6×6×6 k-points, and warned that its gap or screening isn't converged. Each relaxed cell was searched for lower electronic states, with an open shell's net spin held. A strained one starts from the unstrained structure and magnetic order, so another form may come lower under strain. Dipoles come from the stress less the perfect supercell's, averaged over the defect's own symmetry. Charged formation energies have Kumagai and Oba's correction, with r²SCAN's static permittivity and its slope in the strain. Their dipoles take the band edge's own slope, in place of the program's estimated offset.", "known_error": "Against measurements, and as a share of their mean size, HSE06 missed the volumes of 12 dopants in Si, Ge, GaAs and diamond by 20% on average, the pressure shifts of 16 levels in Si, Ge, GaAs and InP by 19%, and the traceless dipoles of 6 defects in Si and diamond by 26%, with every clear sign right. Most of those levels' shifts are largely the band's own. No other host was checked, and so no oxide or nitride.", "definitions": "Strain and stress are positive in tension. The conventional cell's a lies along x and its b in the plane of x and y, and tensors are listed as xx, yy, zz, yz, xz and xy. The elastic dipole is minus the formation energy's slope in the strain, with the atoms' chemical potentials fixed. The relaxation volume is that energy's slope in the pressure, where 1 Å³ is 6.24 meV/GPa. It's the crystal's change of volume at a fixed number of sites. An atom's listed neighbours are only its nearest, and may leave out bonds that are over about a tenth longer. So these volumes and the series leave out the new site that a vacancy's atom may take elsewhere, which its formation volume and enthalpy would include. A charged defect's values depend on where its electrons go, and have the Fermi level tied to the valence band's top unless they name the conduction band. Where a strain splits either edge, dipoles and slopes take its mean, while the series takes the highest valence state and the lowest conduction one. Under biaxial strain the crystal is a film on the named plane with a free face, and under uniaxial stress a bar along the named direction with free sides, both by linear elasticity. Slopes are for the printed orientation under each equivalent plane or direction. The series takes at each sign the one that lowers the energy most, as if the defect could turn. Each charge is oriented and turned by itself, so the difference of two charges' printed slopes needn't be a level's.", "notes": ["At the charge -1: Another spin lay close in the search, so the spin is uncertain.", "At a biaxial strain of -2% in HSE06, the charge +1 may have changed its form, as an atom moved 0.38 Å.", "At a biaxial strain of -2% in HSE06, the charge -1 may have changed its form, as an atom moved 0.63 Å and its energy is 25 meV lower than the stresses account for."], "host_crystal": {"space_group": "Fd-3m", "a_b_c_Å": {"HSE06": [5.439, 5.439, 5.439], "DD-r²SCAN": [5.438, 5.438, 5.438], "r²SCAN": [5.444, 5.444, 5.444]}, "volume_per_atom_Å3": {"HSE06": 20.11, "DD-r²SCAN": 20.1, "r²SCAN": 20.17}, "bulk_modulus_GPa": {"HSE06": 98, "DD-r²SCAN": 99, "r²SCAN": 97}, "elastic_constants_in_HSE06_GPa": {"C11": 169, "C12": 63, "C44": 81}, "band_gap_eV": {"HSE06": 1.14, "DD-r²SCAN": 1.13, "r²SCAN": 0.77}, "gap_under_pressure_meV_per_GPa": {"HSE06": -17.8, "DD-r²SCAN": -17.0, "r²SCAN": -17.7, "G₀W₀": -15.4}, "dipole_to_add_per_unit_charge_for_the_conduction_band_in_HSE06_eV": [-1.7, -1.7, -1.7, 0.0, 0.0, 0.0]}, "states": [{"charge": 1, "net_spin_μB": 0, "structure_in_HSE06": {"point_group_within_0.04_Å": "3m", "in_words": "One Ga has 3 Si at 2.38 Å, and lies 0.18 Å from a site of Si, which in the perfect crystal has 4 neighbours at a mean 2.35 Å. A site of Si, which in the perfect crystal has 4 neighbours at a mean 2.35 Å, is empty, with 3 Si at 2.29 to 2.30 Å and 1 Ga at 2.54 Å from its middle.", "nearest_atoms_Å": ["Ga -0.73 -0.73 0.73", "Si -0.58 2.07 -2.07", "Si 2.07 2.07 0.57", "Si 2.07 -0.58 -2.07", "Si -2.01 0.82 2.01", "Si -2.01 -2.01 -0.82", "Si 0.82 -2.01 2.01"]}, "Bader_charges_and_volumes_in_HSE06": "Ga +0.26 e and 22.3 Å³", "elastic_dipole_eV": {"HSE06": [-2.1, -2.1, -2.1, -0.3, -0.3, 0.3], "DD-r²SCAN": [-2.2, -2.2, -2.2, -0.5, -0.5, 0.5], "r²SCAN": [-2.3, -2.3, -2.3, -0.4, -0.4, 0.4]}, "relaxation_volume_Å3": {"HSE06": -3.4, "DD-r²SCAN": -3.5, "r²SCAN": -3.9}, "relaxation_volume_with_the_Fermi_level_at_the_conduction_band_Å3": {"HSE06": -6.3, "DD-r²SCAN": -6.3, "r²SCAN": -6.7}, "slopes_of_the_formation_energy": {"meV_per_%_of_biaxial_strain": {"(0 0 1), (0 1 0), (1 0 0)": {"HSE06": 26, "DD-r²SCAN": 28, "r²SCAN": 30}}, "meV_per_%_of_strain_under_uniaxial_stress": {"[1 1 0], [1 0 -1], [0 1 -1]": {"HSE06": 9, "DD-r²SCAN": 8, "r²SCAN": 10}, "[1 -1 0], [0 1 1], [1 0 1]": {"HSE06": 16, "DD-r²SCAN": 18, "r²SCAN": 18}}}}, {"charge": 0, "net_spin_μB": 1, "structure_in_HSE06": {"point_group_within_0.04_Å": "m", "in_words": "One Ga has 3 Si at 2.37 to 2.38 Å, and lies 0.23 Å from a site of Si, which in the perfect crystal has 4 neighbours at a mean 2.35 Å. A site of Si, which in the perfect crystal has 4 neighbours at a mean 2.35 Å, is empty, with 2 Si at 2.06 Å, 1 Si at 2.38 Å and 1 Ga at 2.58 Å from its middle. The host's other largest moves are Si by 0.36 Å and Si by 0.36 Å. The largest moments, in μB, are 0.45 on Si.", "nearest_atoms_Å": ["Ga 0.74 -0.75 0.75", "Si -2.08 1.84 0.38", "Si -2.08 -0.38 -1.84", "Si -0.83 -2.00 2.00", "Si 0.65 2.11 -2.11", "Si 2.01 0.83 1.99", "Si 2.01 -1.99 -0.83"]}, "Bader_charges_and_volumes_in_HSE06": "Ga +0.28 e and 21.7 Å³", "elastic_dipole_eV": {"HSE06": [-0.6, -7.2, -7.2, -5.3, -2.3, 2.3], "DD-r²SCAN": [-0.4, -6.5, -6.5, -4.9, -2.3, 2.3], "r²SCAN": [-0.7, -6.1, -6.1, -4.3, -2.3, 2.3]}, "relaxation_volume_Å3": {"HSE06": -8.2, "DD-r²SCAN": -7.2, "r²SCAN": -7.2}, "slopes_of_the_formation_energy": {"meV_per_%_of_biaxial_strain": {"(0 0 1), (0 1 0)": {"HSE06": 24, "DD-r²SCAN": 21, "r²SCAN": 24}, "(1 0 0)": {"HSE06": 140, "DD-r²SCAN": 127, "r²SCAN": 117}}, "meV_per_%_of_strain_under_uniaxial_stress": {"[1 1 0], [1 0 -1]": {"HSE06": -13, "DD-r²SCAN": -15, "r²SCAN": -13}, "[1 -1 0], [1 0 1]": {"HSE06": 36, "DD-r²SCAN": 35, "r²SCAN": 36}, "[0 1 1]": {"HSE06": 121, "DD-r²SCAN": 111, "r²SCAN": 100}, "[0 1 -1]": {"HSE06": 10, "DD-r²SCAN": 8, "r²SCAN": 9}}}}, {"charge": -1, "net_spin_μB": 2, "structure_in_HSE06": {"point_group_within_0.04_Å": "3m", "in_words": "One Ga has 3 Si at 2.39 Å, and lies on a site of Si, which in the perfect crystal has 4 neighbours at a mean 2.35 Å. A site of Si, which in the perfect crystal has 4 neighbours at a mean 2.35 Å, is empty, with 3 Si at 2.17 Å and 1 Ga at 2.40 Å from its middle. The largest moments, in μB, are 0.35 on Si, 0.35 on Si and 0.35 on Si.", "nearest_atoms_Å": ["Ga -0.69 0.69 0.69", "Si -0.58 -1.93 -1.93", "Si 1.93 0.58 -1.93", "Si 1.93 -1.93 0.58", "Si -2.02 2.02 -0.79", "Si -2.02 -0.79 2.02", "Si 0.79 2.02 2.02"]}, "Bader_charges_and_volumes_in_HSE06": "Ga +0.32 e and 21.1 Å³", "elastic_dipole_eV": {"HSE06": [-5.0, -5.0, -5.0, -2.3, 2.3, 2.3], "DD-r²SCAN": [-4.7, -4.7, -4.7, -2.1, 2.1, 2.1], "r²SCAN": [-4.8, -4.8, -4.8, -2.0, 2.0, 2.0]}, "relaxation_volume_Å3": {"HSE06": -8.2, "DD-r²SCAN": -7.6, "r²SCAN": -7.9}, "relaxation_volume_with_the_Fermi_level_at_the_conduction_band_Å3": {"HSE06": -5.4, "DD-r²SCAN": -4.9, "r²SCAN": -5.1}, "slopes_of_the_formation_energy": {"meV_per_%_of_biaxial_strain": {"(0 0 1), (0 1 0), (1 0 0)": {"HSE06": 63, "DD-r²SCAN": 59, "r²SCAN": 61}}, "meV_per_%_of_strain_under_uniaxial_stress": {"[1 1 0], [1 0 1], [0 1 -1]": {"HSE06": 5, "DD-r²SCAN": 6, "r²SCAN": 7}, "[1 -1 0], [1 0 -1], [0 1 1]": {"HSE06": 55, "DD-r²SCAN": 50, "r²SCAN": 50}}}}], "levels": [{"transition": "(+1/0)", "above_the_valence_band_eV": {"HSE06": 0.27, "DD-r²SCAN": 0.24, "r²SCAN": 0.12}, "growth_of_its_distance_from_the_valence_band_meV_per_GPa": {"HSE06": -30, "DD-r²SCAN": -23, "r²SCAN": -21}, "growth_of_its_distance_from_the_conduction_band_meV_per_GPa": {"HSE06": 12, "DD-r²SCAN": 6, "r²SCAN": 3}}, {"transition": "(0/-1)", "above_the_valence_band_eV": {"HSE06": 0.66, "DD-r²SCAN": 0.62, "r²SCAN": 0.46}, "growth_of_its_distance_from_the_valence_band_meV_per_GPa": {"HSE06": -1, "DD-r²SCAN": -2, "r²SCAN": -5}, "growth_of_its_distance_from_the_conduction_band_meV_per_GPa": {"HSE06": -17, "DD-r²SCAN": -15, "r²SCAN": -13}}], "agreement_of_the_methods": "Each of the defect's volumes and slopes has 3 methods. Of the 20 that aren't close to zero, they agree on every sign, and their range is a median 12% of the largest size. They agree on the order of the charges' volumes. With r²SCAN in VASP at 600 eV, on the same lattice, elastic constants and k-points, the relaxation volume of the charge 0 is -6.7 Å³ against -7.2, which differs by 2% of the host's volume per atom. Its dipole's components change by up to 0.3 eV and its principal values by 0.3, of at most 10.4.", "series_in_HSE06": {"hydrostatic_pressure": {"volume_change_%": [-1.5, 0.0, 1.5], "pressure_GPa": [1.52, 0.0, -1.42], "band_gap_eV": [1.109, 1.136, 1.162], "charge_+1": {"change_in_formation_energy_meV": [-48, 0, 17], "the_same_at_the_conduction_band_meV": [-75, 0, 43], "mean_distance_from_Ga_to_its_3_nearest_Si_Å": [2.375, 2.38, 2.386], "mean_distance_from_an_empty_site_of_Si_to_its_neighbours_Å": [2.288, 2.36, 2.425]}, "charge_0": {"change_in_formation_energy_meV": [-91, 0, 60], "mean_distance_from_Ga_to_its_3_nearest_Si_Å": [2.367, 2.374, 2.383], "mean_distance_from_an_empty_site_of_Si_to_its_neighbours_Å": [2.211, 2.269, 2.328]}, "charge_-1": {"change_in_formation_energy_meV": [-93, 0, 61], "mean_distance_from_Ga_to_its_3_nearest_Si_Å": [2.395, 2.391, 2.394], "mean_distance_from_an_empty_site_of_Si_to_its_neighbours_Å": [2.157, 2.227, 2.285]}, "(+1/0)_above_the_valence_band_eV": [0.226, 0.27, 0.312], "(0/-1)_above_the_valence_band_eV": [0.66, 0.662, 0.664]}, "biaxial_strain_on_(0 0 1)_unless_another_is_named": {"strain_%": [-2.0, -1.0, 0.0, 1.0, 2.0], "stress_GPa": [-3.92, -1.9, 0.0, 1.8, 3.49], "volume_change_per_unit_strain": 1.26, "band_gap_eV": [0.89, 1.015, 1.136, 0.965, 0.799], "rise_of_the_valence_top_beyond_its_mean_slope_meV": [97, 46, 0, 86, 169], "what_spin–orbit_coupling_would_add_to_that_rise_meV": [0, 0, 0, -14, -16], "charge_+1": {"change_in_formation_energy_meV": [-114, -12, 0, 88, 132], "the_same_at_the_conduction_band_meV": [-360, -133, 0, -83, -205], "mean_distance_from_Ga_to_its_3_nearest_Si_Å": [2.36, 2.372, 2.38, 2.385, 2.391], "mean_distance_from_an_empty_site_of_Si_to_its_neighbours_Å": [2.263, 2.306, 2.36, 2.415, 2.467]}, "charge_0": {"plane": ["(1 0 0)", "(1 0 0)", null, "(0 0 1)", "(0 0 1)"], "change_in_formation_energy_meV": [-410, -174, 0, 5, -25], "mean_distance_from_Ga_to_its_3_nearest_Si_Å": [2.359, 2.366, 2.374, 2.38, 2.388], "mean_distance_from_an_empty_site_of_Si_to_its_neighbours_Å": [2.184, 2.22, 2.269, 2.315, 2.362]}, "charge_-1": {"change_in_formation_energy_meV": [-390, -135, 0, -44, -125], "mean_distance_from_Ga_to_its_3_nearest_Si_Å": [2.466, 2.399, 2.391, 2.395, 2.399], "mean_distance_from_an_empty_site_of_Si_to_its_neighbours_Å": [2.051, 2.161, 2.227, 2.273, 2.319]}, "(+1/0)_above_the_valence_band_eV": [-0.027, 0.107, 0.27, 0.186, 0.113], "notes": ["At -2%, (+1/0) lies in the valence band, so the charge +1 isn't stable in the gap there, though the supercell holds it."], "(0/-1)_above_the_valence_band_eV": [0.682, 0.701, 0.662, 0.613, 0.563]}, "uniaxial_stress_along_[1 1 0]_unless_another_is_named": {"strain_%": [-1.0, 0.0, 1.0], "stress_GPa": [-1.76, 0.0, 1.7], "volume_change_per_unit_strain": 0.59, "band_gap_eV": [1.027, 1.136, 1.048], "rise_of_the_valence_top_beyond_its_mean_slope_meV": [74, 0, 40], "what_spin–orbit_coupling_would_add_to_that_rise_meV": [-13, 0, -5], "charge_+1": {"direction": ["[1 -1 0]", null, "[1 1 0]"], "change_in_formation_energy_meV": [35, 0, 39], "the_same_at_the_conduction_band_meV": [-74, 0, -49], "mean_distance_from_Ga_to_its_3_nearest_Si_Å": [2.371, 2.38, 2.377], "mean_distance_from_an_empty_site_of_Si_to_its_neighbours_Å": [2.335, 2.36, 2.386]}, "charge_0": {"direction": ["[0 1 1]", null, "[1 1 0]"], "change_in_formation_energy_meV": [-139, 0, -23], "mean_distance_from_Ga_to_its_3_nearest_Si_Å": [2.366, 2.374, 2.382], "mean_distance_from_an_empty_site_of_Si_to_its_neighbours_Å": [2.249, 2.269, 2.289]}, "charge_-1": {"direction": ["[1 -1 0]", null, "[1 1 0]"], "change_in_formation_energy_meV": [-147, 0, -42], "mean_distance_from_Ga_to_its_3_nearest_Si_Å": [2.413, 2.391, 2.398], "mean_distance_from_an_empty_site_of_Si_to_its_neighbours_Å": [2.173, 2.227, 2.245]}, "(+1/0)_above_the_valence_band_eV": [0.095, 0.27, 0.207], "(0/-1)_above_the_valence_band_eV": [0.654, 0.662, 0.643]}}, "run_times": ["r²SCAN relaxation and search for lower states of the perfect supercell, in our DFT code (256 atoms): 158 s on 16 vCPUs (AMD EPYC).", "r²SCAN relaxation, in our DFT code, 8 runs (255 atoms): 117 to 1,048 s each on 8 vCPUs (AMD EPYC, Intel Xeon).", "HSE06 relaxation and search for lower states of the perfect supercell, in our DFT code (256 atoms): 30 s on one H200.", "HSE06 relaxation and search for lower states, in our DFT code, 4 runs (255 atoms): 40 to 54 s each on one H100.", "HSE06 relaxations and searches for lower states under strain of the perfect supercell, in our DFT code, 2 runs (256 atoms): 59 to 105 s each on one H100.", "HSE06 relaxations and searches for lower states under strain of the perfect supercell, in our DFT code, 4 runs (256 atoms): 61 to 110 s each on one H200.", "HSE06 relaxations and searches for lower states under strain, in our DFT code, 3 runs (255 atoms): 268 to 290 s each on one H100.", "HSE06 relaxation, in our DFT code, 2 runs (255 atoms): 14 to 38 s each on one H100.", "DD-r²SCAN relaxation and search for lower states of the perfect supercell, in our DFT code (256 atoms): 47 s on one H200.", "DD-r²SCAN relaxation and search for lower states, in our DFT code, 3 runs (255 atoms): 54 to 62 s each on one H100.", "r²SCAN relaxation and search for lower states, in our DFT code, 3 runs (255 atoms): 262 to 517 s each on 16 vCPUs (AMD EPYC, Intel Xeon)."]}